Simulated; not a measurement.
{"series": "Wet etching by OH⁻, with 3 further water molecules: Si(OH)₂R–OSiH₃", "what_changes": "the group R on the centre", "about": "These values are gathered from the members' own records, and the series may have further members that aren't given here. A pair of members is compared in the methods that have both. The methods disagree on it if two put it in opposite orders, each by more than any stated margin, and it's otherwise too close to tell if one is within that margin. Signs are counted likewise. A percentage is null where the mean size is within the margin. Agreement between methods doesn't show that they're right.", "quantities": [{"quantity": "the free-energy barrier at 25 °C, in kJ/mol, as the largest rise from the separate reactants, their complex or an intermediate", "methods_and_checks": ["Each cluster is a free molecule, whose name gives the bond that breaks after a dash, or as atoms 1 and 2 of its SMILES, and one step's rate isn't a film's etch rate. The functionals' values are def2-TZVPD single points by PySCF 2.15.1, in SMD water unless another continuum is named, on B3LYP-D4's structures, which a learned potential proposed, and with B3LYP-D4's vibrations. Any CCSD(T) is Psi4 1.11's DLPNO, with MP2's correction to the basis limit and ωB97M-V's solvation. The separate reactants are the cluster alone, and the etchant with its waters, each at 1 mol/L but for water, which is pure. Every method's barrier is along the path whose top is the lowest found by ωB97M-V, though it may start from a minimum beside that path, and every method's highest free energy is on that same path, which needn't be the lowest by the other methods. These calculations missed their check against measurements. ωB97M-V's barriers are 13 kJ/mol (17%) off on average for molecules in water, and order 49 of 53 clearly different pairs rightly, but its differences are about as far off as the measured ones are large. Against films' etch rates it's 27 kJ/mol (30%) off for Si, Ge and their compounds, and 44 (54%) too low for metals' oxides. It orders only 24 of 35 clear pairs of films rightly, and wrongly makes nitride faster than silica in dilute HF, and Ge slower than Si in H₂O₂.", "Water's own path also runs in such a bath, so a barrier above water's doesn't mean that this etchant slows the step."], "members": [{"member": "Si(CH₃)(OH)₂–OSiH₃", "note": "Associative.", "ωB97M-V": 62.5, "PBE0-D3(BJ)": 69.9, "r²SCAN-D4": 63.1, "LC-ωPBE-D3(BJ)": 69.0, "CCSD(T)": 66.7, "ωB97M-V in C-PCM": 57.1}, {"member": "Si(C₂H₅)(OH)₂–OSiH₃", "note": "Associative.", "ωB97M-V": 66.3, "PBE0-D3(BJ)": 73.4, "r²SCAN-D4": 67.6, "LC-ωPBE-D3(BJ)": 72.6, "ωB97M-V in C-PCM": 60.4}, {"member": "Si(C₃H₇)(OH)₂–OSiH₃", "note": "Associative.", "ωB97M-V": 60.2, "PBE0-D3(BJ)": 66.9, "r²SCAN-D4": 60.9, "LC-ωPBE-D3(BJ)": 66.6, "ωB97M-V in C-PCM": 53.1}, {"member": "Si(CH(CH₃)₂)(OH)₂–OSiH₃", "note": "Associative.", "ωB97M-V": 57.0, "PBE0-D3(BJ)": 64.4, "r²SCAN-D4": 60.6, "LC-ωPBE-D3(BJ)": 61.4, "ωB97M-V in C-PCM": 54.9}, {"member": "Si(C(CH₃)₃)(OH)₂–OSiH₃", "note": "Associative.", "ωB97M-V": 74.2, "PBE0-D3(BJ)": 81.7, "r²SCAN-D4": 76.0, "LC-ωPBE-D3(BJ)": 79.6, "ωB97M-V in C-PCM": 70.9}, {"member": "Si(CH=CH₂)(OH)₂–OSiH₃", "note": "Associative.", "ωB97M-V": 54.0, "PBE0-D3(BJ)": 60.9, "r²SCAN-D4": 56.4, "LC-ωPBE-D3(BJ)": 56.7, "ωB97M-V in C-PCM": 50.5}, {"member": "Si(C₆H₅)(OH)₂–OSiH₃", "note": "Associative.", "ωB97M-V": 43.1, "PBE0-D3(BJ)": 49.8, "r²SCAN-D4": 47.5, "LC-ωPBE-D3(BJ)": 44.7, "ωB97M-V in C-PCM": 45.3}, {"member": "Si(CF₃)(OH)₂–OSiH₃", "note": "Associative.", "ωB97M-V": 48.1, "PBE0-D3(BJ)": 52.4, "r²SCAN-D4": 47.8, "LC-ωPBE-D3(BJ)": 49.1, "ωB97M-V in C-PCM": 43.3}, {"member": "Si(CH₂CH₂CF₃)(OH)₂–OSiH₃", "note": "Associative.", "ωB97M-V": 49.8, "PBE0-D3(BJ)": 59.1, "r²SCAN-D4": 54.3, "LC-ωPBE-D3(BJ)": 53.7, "ωB97M-V in C-PCM": 49.2}, {"member": "Si(CH₂Cl)(OH)₂–OSiH₃", "note": "Associative.", "ωB97M-V": 54.0, "PBE0-D3(BJ)": 59.6, "r²SCAN-D4": 55.1, "LC-ωPBE-D3(BJ)": 56.8, "CCSD(T)": 56.1, "ωB97M-V in C-PCM": 51.0}, {"member": "Si(CH₂OH)(OH)₂–OSiH₃", "note": "Associative.", "ωB97M-V": 47.6, "PBE0-D3(BJ)": 52.7, "r²SCAN-D4": 49.5, "LC-ωPBE-D3(BJ)": 52.0, "ωB97M-V in C-PCM": 46.7}, {"member": "Si(CH₂NH₂)(OH)₂–OSiH₃", "note": "Associative.", "ωB97M-V": 60.1, "PBE0-D3(BJ)": 64.4, "r²SCAN-D4": 60.9, "LC-ωPBE-D3(BJ)": 63.7, "ωB97M-V in C-PCM": 57.8}, {"member": "Si((CH₂)₃NH₂)(OH)₂–OSiH₃", "note": "Associative.", "ωB97M-V": 59.1, "PBE0-D3(BJ)": 69.5, "r²SCAN-D4": 63.4, "LC-ωPBE-D3(BJ)": 67.1, "ωB97M-V in C-PCM": 56.6}, {"member": "Si(CH₂SiH₃)(OH)₂–OSiH₃", "note": "Associative.", "ωB97M-V": 63.8, "PBE0-D3(BJ)": 70.2, "r²SCAN-D4": 63.9, "LC-ωPBE-D3(BJ)": 69.5, "ωB97M-V in C-PCM": 57.0}], "agreement": {"margin": 4.0, "all methods": {"on_each_member's_sign": {"agree": 14, "disagree": 0}, "on_each_pair's_order": {"agree": 56, "disagree": 0, "too_close_to_tell": 35}}, "PBE0-D3(BJ) against ωB97M-V": {"on_each_member's_sign": {"agree": 14, "disagree": 0}, "on_each_pair's_order": {"agree": 64, "disagree": 0, "too_close_to_tell": 27}, "mean_difference": 6.79, "mean_absolute_difference_as_percent_of_the_mean_size": 11.9, "mean_absolute_difference_in_changes_between_members_as_percent_of_their_mean_size": 19.6}, "r²SCAN-D4 against ωB97M-V": {"on_each_member's_sign": {"agree": 14, "disagree": 0}, "on_each_pair's_order": {"agree": 64, "disagree": 0, "too_close_to_tell": 27}, "mean_difference": 1.94, "mean_absolute_difference_as_percent_of_the_mean_size": 3.5, "mean_absolute_difference_in_changes_between_members_as_percent_of_their_mean_size": 19.5}, "LC-ωPBE-D3(BJ) against ωB97M-V": {"on_each_member's_sign": {"agree": 14, "disagree": 0}, "on_each_pair's_order": {"agree": 68, "disagree": 0, "too_close_to_tell": 23}, "mean_difference": 4.48, "mean_absolute_difference_as_percent_of_the_mean_size": 7.8, "mean_absolute_difference_in_changes_between_members_as_percent_of_their_mean_size": 24.4}, "ωB97M-V in C-PCM against ωB97M-V": {"on_each_member's_sign": {"agree": 14, "disagree": 0}, "on_each_pair's_order": {"agree": 57, "disagree": 0, "too_close_to_tell": 34}, "mean_difference": -3.29, "mean_absolute_difference_as_percent_of_the_mean_size": 6.3, "mean_absolute_difference_in_changes_between_members_as_percent_of_their_mean_size": 30.6}, "CCSD(T) against ωB97M-V": {"on_each_member's_sign": {"agree": 2, "disagree": 0}, "on_each_pair's_order": {"agree": 1, "disagree": 0}, "mean_difference": 3.15, "mean_absolute_difference_as_percent_of_the_mean_size": 5.4, "mean_absolute_difference_in_changes_between_members_as_percent_of_their_mean_size": 24.7}}}, {"quantity": "the path's highest free energy above the separate reactants at 25 °C, in kJ/mol", "methods_and_checks": ["Each cluster is a free molecule, whose name gives the bond that breaks after a dash, or as atoms 1 and 2 of its SMILES, and one step's rate isn't a film's etch rate. The functionals' values are def2-TZVPD single points by PySCF 2.15.1, in SMD water unless another continuum is named, on B3LYP-D4's structures, which a learned potential proposed, and with B3LYP-D4's vibrations. Any CCSD(T) is Psi4 1.11's DLPNO, with MP2's correction to the basis limit and ωB97M-V's solvation. The separate reactants are the cluster alone, and the etchant with its waters, each at 1 mol/L but for water, which is pure. Every method's barrier is along the path whose top is the lowest found by ωB97M-V, though it may start from a minimum beside that path, and every method's highest free energy is on that same path, which needn't be the lowest by the other methods. These calculations missed their check against measurements. ωB97M-V's barriers are 13 kJ/mol (17%) off on average for molecules in water, and order 49 of 53 clearly different pairs rightly, but its differences are about as far off as the measured ones are large. Against films' etch rates it's 27 kJ/mol (30%) off for Si, Ge and their compounds, and 44 (54%) too low for metals' oxides. It orders only 24 of 35 clear pairs of films rightly, and wrongly makes nitride faster than silica in dilute HF, and Ge slower than Si in H₂O₂.", "Water's own path also runs in such a bath, so a barrier above water's doesn't mean that this etchant slows the step."], "members": [{"member": "Si(CH₃)(OH)₂–OSiH₃", "ωB97M-V": 49.0, "PBE0-D3(BJ)": 54.3, "r²SCAN-D4": 45.8, "LC-ωPBE-D3(BJ)": 57.7, "CCSD(T)": 52.9, "ωB97M-V in C-PCM": 43.3}, {"member": "Si(C₂H₅)(OH)₂–OSiH₃", "ωB97M-V": 51.6, "PBE0-D3(BJ)": 57.5, "r²SCAN-D4": 48.7, "LC-ωPBE-D3(BJ)": 60.8, "ωB97M-V in C-PCM": 45.7}, {"member": "Si(C₃H₇)(OH)₂–OSiH₃", "ωB97M-V": 49.2, "PBE0-D3(BJ)": 55.3, "r²SCAN-D4": 46.5, "LC-ωPBE-D3(BJ)": 58.6, "ωB97M-V in C-PCM": 43.3}, {"member": "Si(CH(CH₃)₂)(OH)₂–OSiH₃", "ωB97M-V": 45.6, "PBE0-D3(BJ)": 53.3, "r²SCAN-D4": 44.2, "LC-ωPBE-D3(BJ)": 55.8, "ωB97M-V in C-PCM": 42.6}, {"member": "Si(C(CH₃)₃)(OH)₂–OSiH₃", "ωB97M-V": 60.9, "PBE0-D3(BJ)": 68.8, "r²SCAN-D4": 57.8, "LC-ωPBE-D3(BJ)": 72.1, "ωB97M-V in C-PCM": 56.5}, {"member": "Si(CH=CH₂)(OH)₂–OSiH₃", "ωB97M-V": 43.5, "PBE0-D3(BJ)": 48.4, "r²SCAN-D4": 39.6, "LC-ωPBE-D3(BJ)": 52.0, "ωB97M-V in C-PCM": 37.5}, {"member": "Si(C₆H₅)(OH)₂–OSiH₃", "ωB97M-V": 31.0, "PBE0-D3(BJ)": 37.0, "r²SCAN-D4": 29.4, "LC-ωPBE-D3(BJ)": 38.2, "ωB97M-V in C-PCM": 32.6}, {"member": "Si(CF₃)(OH)₂–OSiH₃", "ωB97M-V": 12.2, "PBE0-D3(BJ)": 17.7, "r²SCAN-D4": 7.7, "LC-ωPBE-D3(BJ)": 21.6, "ωB97M-V in C-PCM": 0.8}, {"member": "Si(CH₂CH₂CF₃)(OH)₂–OSiH₃", "ωB97M-V": 43.6, "PBE0-D3(BJ)": 51.2, "r²SCAN-D4": 42.3, "LC-ωPBE-D3(BJ)": 53.7, "ωB97M-V in C-PCM": 39.8}, {"member": "Si(CH₂Cl)(OH)₂–OSiH₃", "ωB97M-V": 41.0, "PBE0-D3(BJ)": 45.9, "r²SCAN-D4": 36.6, "LC-ωPBE-D3(BJ)": 50.5, "CCSD(T)": 44.5, "ωB97M-V in C-PCM": 34.3}, {"member": "Si(CH₂OH)(OH)₂–OSiH₃", "ωB97M-V": 29.9, "PBE0-D3(BJ)": 31.4, "r²SCAN-D4": 24.2, "LC-ωPBE-D3(BJ)": 38.2, "ωB97M-V in C-PCM": 24.0}, {"member": "Si(CH₂NH₂)(OH)₂–OSiH₃", "ωB97M-V": 42.2, "PBE0-D3(BJ)": 43.1, "r²SCAN-D4": 35.5, "LC-ωPBE-D3(BJ)": 48.7, "ωB97M-V in C-PCM": 38.4}, {"member": "Si((CH₂)₃NH₂)(OH)₂–OSiH₃", "ωB97M-V": 53.2, "PBE0-D3(BJ)": 63.7, "r²SCAN-D4": 55.2, "LC-ωPBE-D3(BJ)": 64.8, "ωB97M-V in C-PCM": 49.3}, {"member": "Si(CH₂SiH₃)(OH)₂–OSiH₃", "ωB97M-V": 46.1, "PBE0-D3(BJ)": 51.6, "r²SCAN-D4": 42.4, "LC-ωPBE-D3(BJ)": 54.9, "ωB97M-V in C-PCM": 39.3}], "agreement": {"margin": 4.0, "all methods": {"on_each_member's_sign": {"agree": 13, "disagree": 0, "too_close_to_tell": 1}, "on_each_pair's_order": {"agree": 63, "disagree": 0, "too_close_to_tell": 28}}, "PBE0-D3(BJ) against ωB97M-V": {"on_each_member's_sign": {"agree": 14, "disagree": 0}, "on_each_pair's_order": {"agree": 67, "disagree": 0, "too_close_to_tell": 24}, "mean_difference": 5.73, "mean_absolute_difference_as_percent_of_the_mean_size": 13.4, "mean_absolute_difference_in_changes_between_members_as_percent_of_their_mean_size": 20.9}, "r²SCAN-D4 against ωB97M-V": {"on_each_member's_sign": {"agree": 14, "disagree": 0}, "on_each_pair's_order": {"agree": 66, "disagree": 0, "too_close_to_tell": 25}, "mean_difference": -3.08, "mean_absolute_difference_as_percent_of_the_mean_size": 7.9, "mean_absolute_difference_in_changes_between_members_as_percent_of_their_mean_size": 18.5}, "LC-ωPBE-D3(BJ) against ωB97M-V": {"on_each_member's_sign": {"agree": 14, "disagree": 0}, "on_each_pair's_order": {"agree": 67, "disagree": 0, "too_close_to_tell": 24}, "mean_difference": 9.19, "mean_absolute_difference_as_percent_of_the_mean_size": 21.5, "mean_absolute_difference_in_changes_between_members_as_percent_of_their_mean_size": 12.3}, "ωB97M-V in C-PCM against ωB97M-V": {"on_each_member's_sign": {"agree": 13, "disagree": 0, "too_close_to_tell": 1}, "on_each_pair's_order": {"agree": 64, "disagree": 0, "too_close_to_tell": 27}, "mean_difference": -5.11, "mean_absolute_difference_as_percent_of_the_mean_size": 12.5, "mean_absolute_difference_in_changes_between_members_as_percent_of_their_mean_size": 22.7}, "CCSD(T) against ωB97M-V": {"on_each_member's_sign": {"agree": 2, "disagree": 0}, "on_each_pair's_order": {"agree": 1, "disagree": 0}, "mean_difference": 3.7, "mean_absolute_difference_as_percent_of_the_mean_size": 8.2, "mean_absolute_difference_in_changes_between_members_as_percent_of_their_mean_size": 5.0}}}]}